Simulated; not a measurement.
{"material": "NbIr", "structure_type": "space group P4/mmm", "space_group": "P4/mmm (123)", "method": "Plane-wave PAW DFT, on a perfect, fully ordered crystal. r²SCAN, PBEsol and RPBE each relaxed it at 0 K within its space group, and searched its primitive cell for a lower electronic or magnetic state. Each keeps its own lattice. The main method is r²SCAN, whose lattice and moments any further method takes, with no such search. Spin–orbit coupling is left out unless it's named. The values are thermal means at 295 K over the interpolated bands' Fermi surface, of both spins. ρλ is the resistivity times the mean free path if every state has the same path, and at equal specularity and reflection a lower one usually means that walls and grain boundaries cost less. Its mean is that of the mean conductivity. The ballistic conductance is per area of the named plane. Sheets are counted in the double-zone scheme where the space group sticks bands together. A separate HSE06 run did search for a lower state, and the doubts give its result. These values have no lab check of their own.", "conventional_cell_by_method": {"r²SCAN": {"a_A": 2.8623, "c_A": 3.868}, "PBEsol": {"a_A": 2.8408, "c_A": 3.8559}, "RPBE": {"a_A": 2.8877, "c_A": 3.9049}}, "primitive_cell_in_r²SCAN": {"vectors_A": [[2.8623, 0.0, 0.0], [0.0, 2.8623, 0.0], [0.0, 0.0, 3.868]], "fractional_sites": [["Nb", 0.0, 0.0, 0.0], ["Ir", 0.5, 0.5, 0.5]]}, "doubts": ["Some of these results are doubtful; see the notes after them."], "by_method": {"r²SCAN": {"rho_lambda_1e-16_ohm_m2": {"along a": 5.72, "along c": 6.24, "mean": 5.89}, "ballistic_conductance_1e15_S_m2": {"(001)": 1.12, "(100)": 1.19, "(110)": 1.32, "(101)": 1.28, "(111)": 1.33, "mean over all planes": 1.27}, "area_of_both_spins_per_A2": 51.9, "mean_speed_1e5_m_s": 7.51, "states_per_eV_and_atom": 0.751}, "PBEsol": {"rho_lambda_1e-16_ohm_m2": {"along a": 5.55, "along c": 6.04, "mean": 5.7}, "ballistic_conductance_1e15_S_m2": {"(001)": 1.16, "(100)": 1.23, "(110)": 1.37, "(101)": 1.32, "(111)": 1.37, "mean over all planes": 1.32}, "area_of_both_spins_per_A2": 53.6, "mean_speed_1e5_m_s": 7.36, "states_per_eV_and_atom": 0.783}, "RPBE": {"rho_lambda_1e-16_ohm_m2": {"along a": 5.78, "along c": 6.32, "mean": 5.95}, "ballistic_conductance_1e15_S_m2": {"(001)": 1.11, "(100)": 1.18, "(110)": 1.31, "(101)": 1.26, "(111)": 1.32, "mean over all planes": 1.26}, "area_of_both_spins_per_A2": 51.4, "mean_speed_1e5_m_s": 7.0, "states_per_eV_and_atom": 0.821}, "r²SCAN with spin–orbit coupling": {"rho_lambda_1e-16_ohm_m2": {"along a": 5.83, "along c": 6.48, "mean": 6.03}, "ballistic_conductance_1e15_S_m2": {"(001)": 1.08, "(100)": 1.17, "(110)": 1.3, "(101)": 1.24, "(111)": 1.3, "mean over all planes": 1.24}, "area_of_both_spins_per_A2": 50.7, "mean_speed_1e5_m_s": 7.17, "states_per_eV_and_atom": 0.767}, "LAK": {"rho_lambda_1e-16_ohm_m2": {"along a": 5.79, "along c": 6.38, "mean": 5.97}, "ballistic_conductance_1e15_S_m2": {"(001)": 1.09, "(100)": 1.17, "(110)": 1.31, "(101)": 1.26, "(111)": 1.31, "mean over all planes": 1.26}, "area_of_both_spins_per_A2": 51.2, "mean_speed_1e5_m_s": 7.5, "states_per_eV_and_atom": 0.744}, "TASK": {"rho_lambda_1e-16_ohm_m2": {"along a": 5.74, "along c": 6.2, "mean": 5.89}, "ballistic_conductance_1e15_S_m2": {"(001)": 1.12, "(100)": 1.19, "(110)": 1.32, "(101)": 1.28, "(111)": 1.33, "mean over all planes": 1.27}, "area_of_both_spins_per_A2": 51.9, "mean_speed_1e5_m_s": 7.93, "states_per_eV_and_atom": 0.712}, "HSE06": {"rho_lambda_1e-16_ohm_m2": {"along a": 5.86, "along c": 6.34, "mean": 6.01}, "ballistic_conductance_1e15_S_m2": {"(001)": 1.09, "(100)": 1.16, "(110)": 1.29, "(101)": 1.25, "(111)": 1.3, "mean over all planes": 1.25}, "area_of_both_spins_per_A2": 50.9, "mean_speed_1e5_m_s": 8.45, "states_per_eV_and_atom": 0.65}}, "mean_rho_lambda": {"range_across_methods_as_percent_of_their_mean": 5.6, "over_copper's_in_the_same_functional": {"r²SCAN": 0.895, "PBEsol": 0.874, "RPBE": 0.859, "r²SCAN with spin–orbit coupling": 0.916, "LAK": 0.906, "TASK": 0.896, "HSE06": 0.913}}, "sheets_in_r²SCAN_at_0_K_with_at_least_1_percent_of_the_area": [{"copies": 1, "form": "open", "percent_of_the_area": 50.0, "mean_speed_1e5_m_s": 6.34}, {"copies": 1, "form": "closed, around holes", "percent_of_the_area": 33.0, "mean_speed_1e5_m_s": 7.11}, {"copies": 1, "form": "closed, around holes", "percent_of_the_area": 9.8, "mean_speed_1e5_m_s": 12.1}, {"copies": 1, "form": "closed, around holes", "percent_of_the_area": 4.7, "mean_speed_1e5_m_s": 12.5}, {"copies": 2, "form": "closed, around holes", "percent_of_the_area": 3.1, "mean_speed_1e5_m_s": 7.93}], "percent_of_the_projected_states_within_0.1_eV_of_the_Fermi_level_in_r²SCAN": {"Nb s": 5, "Nb p": 2, "Nb d": 60, "Ir s": 2, "Ir p": 4, "Ir d": 27}, "notes_on_the_results": {"doubts": ["In r²SCAN, RPBE and r²SCAN with spin–orbit coupling the program warned that its phonons hadn't converged with their meshes.", "Its lattice has imaginary harmonic phonons at 295 K in r²SCAN, PBEsol, RPBE and r²SCAN with spin–orbit coupling, of up to 9.5i meV. Whether the real crystal keeps this structure wasn't calculated.", "In HSE06 the program warned of a possible lower state, with a gap or unpaired spins, though true metals can get that warning too. A search of the primitive cell found none."]}, "run_times": ["r²SCAN relaxation of the crystal, with a search for lower electronic states, in the DFT code (2 atoms): 58 s on 32 vCPUs (Intel Xeon).", "PBEsol relaxation of the crystal, with a search for lower electronic states, in the DFT code (2 atoms): 52 s on 32 vCPUs (Intel Xeon).", "RPBE relaxation of the crystal, with a search for lower electronic states, in the DFT code (2 atoms): 19 s on 32 vCPUs (AMD EPYC).", "r²SCAN Fermi surface, in the DFT code (2 atoms): 10 s on 16 vCPUs (AMD EPYC).", "PBEsol Fermi surface, in the DFT code (2 atoms): 10 s on 16 vCPUs (Intel Xeon).", "RPBE Fermi surface, in the DFT code (2 atoms): 17 s on 16 vCPUs (Intel Xeon).", "r²SCAN with spin–orbit coupling Fermi surface, in the DFT code (2 atoms): 29 s on 16 vCPUs (Intel Xeon).", "LAK Fermi surface, in the DFT code (2 atoms): 8 s on 16 vCPUs (AMD EPYC).", "TASK Fermi surface, in the DFT code (2 atoms): 20 s on 16 vCPUs (Intel Xeon).", "HSE06 Fermi surface, in the DFT code (2 atoms): 9 s on 16 vCPUs (AMD EPYC).", "HSE06 Fermi surface after a search for lower electronic states, in the DFT code (2 atoms): 38 s on 16 vCPUs (AMD EPYC)."]}